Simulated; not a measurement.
{"property": "migration barrier, by several methods", "host": "AlN", "host_structure": "wurtzite", "defect": "vacancy of N", "charge": 3, "unpaired_electrons": 0, "definition": "One hop of an atom of N into the fully charged vacancy, over the second shortest distance between two sites of that element (in r²SCAN's perfect crystal, 3.11 Å), counted from the lower of its two ends. It had one elastic band, and no other path or form was sought, so it needn't be the barrier to long-range diffusion. That charge needn't be the stable one. This hop runs at 90° to the c axis, which lies along z.", "in_every_method": "The structures are r²SCAN's, in fixed supercells on the host's r²SCAN lattice, and the other methods' values are at those. A method shares the doubts of those that it builds on. There is no zero-point, thermal or spin–orbit term, and the two functionals have no added dispersion term. The supercells have no spin polarisation. A charged cell has a uniform background, and no correction, which would nearly cancel in a barrier.", "check_against_measurements": "The measured barriers were in cubic halides, LiH, MgO and SrTiO₃, and all but one were under 1 eV, so they say little of other oxides, nitrides or higher charges, whose errors may be several times as large.", "methods": [{"method": "r²SCAN", "program": "dft", "how": "Plane-wave PAW DFT at 520 eV, in 300 sites. The structures were relaxed with Γ alone, and the value is from single points with one mean-value k-point.", "known_error": "It missed 18 measured barriers of vacancies in simple salts and oxides by 0.10 eV on average (at worst 0.34 too low).", "barrier_eV": 3.15, "energies_of_the_band's_images_as_relaxed_eV": [0.0, 0.86, 2.41, 3.15, 2.41, 0.85, 0.0]}, {"method": "HSE06", "program": "dft", "how": "r²SCAN's value, plus the change from r²SCAN to HSE06 in self-consistent single points, in 96 sites at 520 eV with 2×2×2 k-points.", "known_error": "It missed 18 measured barriers of vacancies in simple salts and oxides by 0.12 eV on average (at worst 0.38 too low).", "barrier_eV": 3.14}, {"method": "RPA+ on r²SCAN's orbitals", "program": "dft", "how": "r²SCAN's value, plus the change from r²SCAN to exact exchange with random-phase correlation and a local short-range correction, evaluated once on r²SCAN's orbitals. That is for the whole cell of 96 sites at 500 eV, without the cores' correlation, at the one k-point (½, ½, 0).", "known_error": "It missed 18 measured barriers of vacancies in simple salts and oxides by 0.09 eV on average (at worst 0.33 too low). Another k-point moved its change by up to 0.24 eV in a test with a small gap, and by 0.03 or less in four others.", "barrier_eV": 3.04, "each_run_with_its_scf": ["7.7 minutes on 32 vCPUs, with 15 GiB", "7.8 minutes on 32 vCPUs, with 15 GiB"]}, {"method": "RPA+ on HSE06's orbitals", "program": "dft", "how": "HSE06's value, plus the change from HSE06 to exact exchange with random-phase correlation and a local short-range correction, evaluated once on HSE06's orbitals. That is for the whole cell of 96 sites at 500 eV, without the cores' correlation, at the one k-point (½, ½, 0).", "known_error": "It missed 18 measured barriers of vacancies in simple salts and oxides by 0.09 eV on average (at worst 0.34 too low). Other k-points moved its change by up to 0.05 eV in five hops in Si and Ge.", "barrier_eV": 3.05, "each_run_with_its_scf": ["10.8 minutes on 32 vCPUs, with 21 GiB", "10.6 minutes on 32 vCPUs, with 21 GiB"]}, {"method": "CCSD(T) embedded in RPA+", "program": "dft", "how": "The value in RPA+ on HSE06's orbitals, plus the change when coupled cluster with singles, doubles and perturbative triples replaces it for 24 electrons on and around 3 N and 7 Al, in the same cell and at the same k-point. It keeps about 8 to 11 virtual natural orbitals for each occupied one, with an MP2 correction for more. The rest of the crystal stays in RPA+.", "known_error": "It missed 18 measured barriers of vacancies in simple salts and oxides by 0.09 eV on average (at worst 0.34 too low). A larger region or more virtual orbitals moved it by up to 0.03 eV in five simple closed-shell hops.", "barrier_eV": 3.05, "each_run_with_its_scf_and_rpa": ["18.8 minutes on 32 vCPUs, with 26 GiB", "17.9 minutes on 32 vCPUs, with 26 GiB"]}], "warnings_in_those_runs": {"correlation_precision": "With these settings, the correlated method runs partly below double precision."}, "structures": {"about": "r²SCAN's places in the smaller cell, in Å, of the atoms near the change, at the minimum and then at the saddle, where like atoms are paired by nearness. A star marks CCSD(T)'s region.", "unit_cell_ang": [[3.107, 0.0, 0.0], [-1.553, 2.69, 0.0], [0.0, 0.0, 4.978]], "supercell_ang": [[0.0, 0.0, 9.957], [0.0, 10.762, 0.0], [-9.32, 5.381, 0.0]], "atoms": ["N* 0.00 0.00 0.00 → -1.56 0.42 -0.21", "Al* -1.23 -1.10 0.74 → -1.56 -1.08 0.75", "Al* 0.00 1.79 0.61 → -0.21 1.90 0.56", "Al* 0.00 0.00 -1.91 → -0.16 0.04 -2.06", "Al* 1.59 -0.91 0.59 → 1.91 -1.11 0.73", "Al* -3.11 2.18 0.74 → -2.92 1.90 0.56", "Al* -3.11 0.00 -2.55 → -2.97 0.04 -2.07", "N* -1.55 2.69 0.00 → -1.56 2.97 -0.05", "N* -1.54 -0.91 -2.50 → -1.56 -0.99 -2.62", "Al* -1.55 2.69 -1.91 → -1.56 2.77 -1.92", "N 1.54 -0.90 2.48 → 1.54 -0.90 2.50", "N -0.01 1.79 -2.48 → -0.03 1.82 -2.50", "N 1.54 -0.90 -2.48 → 1.47 -0.86 -2.40", "N 0.00 1.79 2.49 → -0.03 1.76 2.44", "N -1.57 -0.90 2.53 → -1.56 -0.95 2.56", "N -3.11 1.81 -2.50 → -3.09 1.82 -2.50", "N 1.54 2.68 0.00 → 1.47 2.60 0.00", "N 3.10 -0.01 -0.02 → 3.14 -0.04 -0.01", "N 1.55 -2.70 0.00 → 1.58 -2.72 0.01", "Al 0.03 0.02 3.11 → -0.01 0.01 3.10", "N -1.56 -2.70 0.00 → -1.56 -2.72 -0.01"]}, "run_times": ["r²SCAN relaxation of the crystal, in the DFT code (4 atoms): 8 s on 16 vCPUs (AMD EPYC).", "r²SCAN relaxation, in the DFT code, 4 runs (95 to 299 atoms): 18 to 34 s each on 16 vCPUs (AMD EPYC).", "r²SCAN elastic band, in the DFT code, 2 runs (95 to 299 atoms): 29 to 116 s each on 32 vCPUs (AMD EPYC).", "r²SCAN single point, in the DFT code, 4 runs (95 to 299 atoms): 15 to 29 s each on 16 vCPUs (AMD EPYC).", "HSE06 single point, in the DFT code, 2 runs (95 atoms): 50 to 58 s each on 16 vCPUs (AMD EPYC).", "RPA+ single point on r²SCAN's orbitals, in the DFT code, 2 runs (95 atoms): 465 to 467 s each on 32 vCPUs (AMD EPYC).", "RPA+ single point on HSE06's orbitals, in the DFT code, 2 runs (95 atoms): 638 to 650 s each on 32 vCPUs (AMD EPYC).", "CCSD(T) within RPA+ single point on HSE06's orbitals, in the DFT code, 2 runs (95 atoms): 1,077 to 1,131 s each on 32 vCPUs (AMD EPYC)."]}